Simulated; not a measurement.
{"material": "P6₃/mmc La(0001) on P-3m1 Cs₂PtC₂(10-10)", "family": "metals on semiconductors and insulators", "design": {"substrate": "Cs2PtC2", "film": "La", "fit": 1}, "method": "One abrupt interface between two stoichiometric slabs in vacuum, at 0 K, with the film strained to the substrate. Indices are on the axes of each space group's standard setting. Each crystal was relaxed beforehand in r²SCAN+rVV10 in VASP. The learned potential PET-MAD ranked its faces and endings, and with D3 chose the arrangement, and but for magnetic metals and some other magnets set the film's thinning and inner displacements and each slab's far face, which DFT holds as they are. r²SCAN+rVV10 in our DFT code (PAW, 480 eV, dipole correction) relaxed up to 6 Å on each side of the interface, and the same atoms of each slab alone, for up to three pairs of endings. The values are those of the pair with the highest work of separation less the cost of its two cuts, which is the potential's less what the bare slabs gain in DFT. Band edges are those of the unstrained bulk crystals in HSE06, plus any spin–orbit shift from r²SCAN in VASP, lined up by the atoms' potentials in each slab's middle, and followed to the interface along any field there.", "check_against_measurements": {"summary": "The barriers were compared with published measurements on 249 pairs, whatever face was measured and with a pair's two barriers related by its measured gap, and were 0.45 eV off for electrons and 0.53 for holes (root mean square), with the largest misses on wide gaps. Their differences between two substrates under one metal beat predicting none, though for electrons only narrowly without the gaps of over 5 eV, but those between two metals on one substrate didn't: they were 0.44 eV off against 0.38, though 70% of those measured at 0.2 eV or more had the right sign. The works were compared with those of 62 pairs, mostly from liquid drops on ceramics or glass and then raised by 28% (the median by which the solid metals' calculated surface energies exceed their liquids' measured surface tensions), and were 0.76 J/m² too high on average, most of all on nitrides, SiC and diamond, and their differences were worse than predicting none (1.04 against 0.54 J/m²). The dipole is unchecked. Where two metals' barriers were calculated to differ by 0.65 eV or more, the measured difference was typically a third of that, so a ranking of metals is the calculation's, and may not hold in real contacts. The 25 electron barriers that were calculated at 0.6 eV or less, with 1.5 eV or more for holes, were 0.5 eV too low on average. About a fifth of the library was added after this comparison: most of its magnets, ordered alloys and semimetals, every crystal of over 24 atoms, and those with Pr, Nd or a noble gas. Eleven electron barriers with those metals, seven of them Cr's, were then 0.77 eV off, or 0.43 without Cr on BN, which was 2.2 eV too low. Three more were stopped unfinished.", "properties": {"electron barrier": {"bar": "missed, with an error in a change of substrate of 0.63 eV, against a bar of 0.40 and 1.31 for predicting no change", "least_change_taken_as_resolved": "0.65 eV"}, "hole barrier": {"bar": "missed, with an error in a change of substrate of 0.80 eV, against a bar of 0.40 and 1.71 for predicting no change", "least_change_taken_as_resolved": "0.8 eV"}}, "failed": {"a barrier's change between two metals on one substrate": "an error of 0.44 eV, against a bar of 0.40 and 0.38 for predicting no change", "work of separation": "an error in a change of 1.04 J/m², against a bar of 0.45 and 0.54 for predicting no change"}}, "known_limit": "Against measurements of liquid metals on crystals with a gap, this method's works of separation did worse than predicting no change. They are those of ideal, clean faces, and can be many times the measured ones, above all on diamond, SiC and nitrides.", "warnings": ["Nothing tests how far the two crystals would react in time, or whether this interface could be grown. Other faces, endings or oxygen contents can give very different values."], "caution": "Some of these results are doubtful; see the notes after them.", "substrate": {"formula": "Cs2PtC2", "space_group": "P-3m1", "lattice_lengths_A": [5.638, 5.638, 5.199], "face": "(10-10)", "cells_in_the_ending": 1, "outer_planes_before_relaxing": "Cs, PtC₂ at 1.6 Å", "on_the_relaxed_bare_face": "each element's outermost atom lies at a depth of 0.0 Å for Cs, 1.5 Å for C and 1.5 Å for Pt", "hse06_gap_eV": 1.51, "r2scan_rvv10_gap_without_spin_orbit_coupling_eV": 1.31, "spin_orbit_coupling_included": true, "bare_ionisation_energy_eV": 1.81, "bare_electron_affinity_eV": 0.3}, "film": {"formula": "La", "space_group": "P6_3/mmc", "lattice_lengths_A": [3.75, 3.75, 11.956], "face": "(0001)", "cells_in_the_ending": 1, "outer_planes_before_relaxing": "La, La at 3.0 Å", "note": "The lattice lengths are the unstrained crystal's, and the bare levels the strained film's.", "bare_work_function_eV": 3.36}, "fit": "12 cells of La(0001) on 5 of Cs₂PtC₂(10-10), with [11-20] along [1-213], in 146.6 Å² and 173 atoms; the film is strained by +4.7% and −4.3% in the plane and −0.3% along its normal", "values": {"electron_barrier_eV": 1.04, "hole_barrier_eV": 0.48, "work_of_separation_J_per_m2": 0.27, "shortest_distance_across_A": 2.8, "interface_dipole_eV": 2.03}, "standard_errors": {}, "definitions": {"electron_barrier_eV": "The substrate's conduction edge less the Fermi level.", "hole_barrier_eV": "The Fermi level less the substrate's valence edge.", "work_of_separation_J_per_m2": "The energy to part the interface into two relaxed slabs, with the film still strained.", "shortest_distance_across_A": "The shortest distance between an atom of the substrate and one of the film.", "interface_dipole_eV": "How far joining raises the film's levels against the substrate's, from where a common vacuum level puts them."}, "search": ["the learned potential PET-MAD, with D3's dispersion, relaxed 32 placings, and has a work of separation of 0.27 J/m² for this one", "Cs₂PtC₂ ends, before relaxing and in one cell of its face, in Cs, PtC₂ at 1.6 Å", "La ends, before relaxing and in one cell of its face, in La, La at 3.0 Å"], "other_endings": [], "bonding": "shortest distance across 2.80 Å (La–Pt, the film's atom first); contacts within 1.17 times their covalent radii and 0.7 Å of both atoms' shortest: La–Pt 0.7 per nm² at 2.80 Å, La–C 0.7 per nm² at 3.08 Å, La–Cs 8.2 per nm² at 3.95–4.93 Å", "structure": {"cell_A": [[5.199, 5.638, 0.0], [-15.596, 11.276, 0.0], [0.0, 0.0, 48.0]], "symbols": "Cs Pt C C Cs Cs Pt C C Cs Cs Pt C C Cs Cs Pt C C Cs Cs Pt C C Cs Cs Pt C C Cs Cs Pt C C Cs Cs Pt C C Cs Cs Pt C C Cs Cs Pt C C Cs Cs Pt C C Cs Cs Pt C C Cs Cs Pt C C Cs Cs Pt C C Cs Cs Pt C C Cs Cs Pt C C Cs Cs Pt C C Cs Cs Pt C C Cs Cs Pt C C Cs Cs Pt C C Cs Cs Pt C C Cs Cs Pt C C Cs Cs Pt C C Cs Cs Pt C C Cs Cs Pt C C Cs La La La La La La La La La La La La La La La La La La La La La La La La La La La La La La La La La La La La La La La La La La La La La La La La", "substrate_atoms": 125, "positions_from_the_learned_potential_A": [[-6.79, 14.12, 6.56], [-10.11, 11.29, 8.12], [-6.88, 11.29, 8.15], [-8.14, 11.29, 8.13], [-8.97, 14.1, 9.81], [-11.84, 11.28, 11.37], [-10.4, 14.1, 13.0], [-7.16, 14.1, 13.0], [-8.43, 14.1, 13.0], [-8.96, 11.28, 14.63], [-6.64, 14.1, 16.26], [-10.4, 11.28, 17.89], [-7.16, 11.28, 17.89], [-8.43, 11.28, 17.89], [-8.96, 14.1, 19.51], [-11.84, 11.28, 21.14], [-10.4, 14.1, 22.77], [-7.16, 14.1, 22.77], [-8.43, 14.1, 22.77], [-8.94, 11.27, 24.31], [-6.57, 14.01, 25.95], [-10.74, 11.22, 27.48], [-7.49, 11.15, 27.47], [-8.75, 11.16, 27.43], [-8.65, 13.8, 29.17], [-1.59, 8.48, 6.56], [-4.91, 5.65, 8.12], [-1.68, 5.65, 8.15], [-2.94, 5.65, 8.13], [-3.77, 8.46, 9.81], [-6.64, 5.64, 11.37], [-5.2, 8.46, 13.0], [-1.96, 8.46, 13.0], [-3.23, 8.46, 13.0], [-3.76, 5.64, 14.63], [-1.44, 8.46, 16.26], [-5.2, 5.64, 17.89], [-1.96, 5.64, 17.89], [-3.23, 5.64, 17.89], [-3.76, 8.46, 19.51], [-6.64, 5.64, 21.14], [-5.2, 8.46, 22.77], [-1.96, 8.46, 22.77], [-3.23, 8.46, 22.77], [-3.8, 5.62, 24.31], [-1.57, 8.44, 25.96], [-5.47, 5.62, 27.45], [-2.22, 5.64, 27.49], [-3.48, 5.63, 27.45], [-3.92, 8.37, 29.13], [-6.79, 8.48, 6.56], [-4.91, 11.29, 8.12], [-6.88, 5.65, 8.15], [-2.94, 11.29, 8.13], [-8.97, 8.46, 9.81], [-6.64, 11.28, 11.37], [-10.4, 8.46, 13.0], [-7.16, 8.46, 13.0], [-8.43, 8.46, 13.0], [-3.76, 11.28, 14.63], [-6.64, 8.46, 16.26], [-5.2, 11.28, 17.89], [-7.16, 5.64, 17.89], [-3.23, 11.28, 17.89], [-8.96, 8.46, 19.51], [-6.64, 11.28, 21.14], [-10.4, 8.46, 22.77], [-7.16, 8.46, 22.77], [-8.43, 8.46, 22.77], [-3.78, 11.26, 24.35], [-6.69, 8.41, 25.92], [-5.5, 11.18, 27.52], [-7.45, 5.6, 27.5], [-3.52, 11.22, 27.51], [-8.93, 8.39, 29.11], [-11.99, 14.12, 6.56], [-15.31, 11.29, 8.12], [-12.07, 11.29, 8.15], [-13.34, 11.29, 8.13], [1.43, 2.82, 9.81], [3.76, 5.64, 11.37], [0.0, 2.82, 13.0], [-12.36, 14.1, 13.0], [1.96, 2.82, 13.0], [-14.16, 11.28, 14.63], [-11.84, 14.1, 16.26], [0.0, 0.0, 17.89], [-12.36, 11.28, 17.89], [-13.63, 11.28, 17.89], [1.44, 2.82, 19.51], [3.76, 5.64, 21.14], [0.0, 2.82, 22.77], [-12.36, 14.1, 22.77], [1.96, 2.82, 22.77], [-14.0, 11.32, 24.52], [-11.68, 14.26, 26.11], [4.91, 5.63, 28.4], [-12.7, 11.23, 27.71], [-13.93, 11.21, 28.0], [1.6, 2.92, 29.24], [-1.59, 2.84, 6.56], [0.29, 5.65, 8.12], [3.52, 5.65, 8.15], [2.26, 5.65, 8.13], [-3.77, 2.82, 9.81], [-1.44, 5.64, 11.37], [0.0, 8.46, 13.0], [-1.96, 2.82, 13.0], [-3.23, 2.82, 13.0], [1.44, 5.64, 14.63], [-1.44, 2.82, 16.26], [0.0, 5.64, 17.89], [3.23, 5.64, 17.89], [1.96, 5.64, 17.89], [-3.76, 2.82, 19.51], [-1.44, 5.64, 21.14], [-0.0, 8.46, 22.77], [-1.96, 2.82, 22.77], [-3.23, 2.82, 22.77], [1.34, 5.62, 24.44], [-1.58, 2.76, 26.15], [-0.23, 5.69, 27.6], [2.95, 5.74, 28.18], [1.72, 5.76, 27.86], [1.08, 8.61, 29.25], [-11.48, 8.9, 41.44], [-12.93, 10.34, 38.66], [-10.98, 11.63, 35.52], [-13.25, 10.37, 32.93], [-8.88, 11.72, 41.44], [-10.34, 13.16, 38.66], [-8.25, 14.37, 35.71], [-10.36, 13.32, 32.87], [-8.02, 7.96, 41.44], [-9.47, 9.4, 38.66], [-7.39, 10.66, 35.67], [-9.6, 9.58, 33.05], [-1.95, 9.84, 41.44], [-3.4, 11.28, 38.66], [-6.45, 6.87, 35.69], [-3.36, 11.41, 32.91], [-5.42, 10.78, 41.44], [-6.87, 12.22, 38.66], [-9.92, 7.83, 35.62], [-6.87, 12.35, 32.96], [-4.55, 7.02, 41.44], [-6.0, 8.46, 38.66], [-3.83, 9.71, 35.65], [-6.05, 8.55, 33.1], [-3.68, 3.26, 41.44], [-5.14, 4.7, 38.66], [-2.94, 5.91, 35.6], [-5.08, 4.86, 33.04], [-1.08, 6.08, 41.44], [-2.54, 7.52, 38.66], [-0.31, 8.74, 35.71], [-2.37, 7.63, 33.05], [-0.22, 2.32, 41.44], [-1.67, 3.76, 38.66], [0.49, 4.91, 35.76], [-1.55, 3.79, 32.88], [-9.75, 15.48, 41.44], [4.39, 5.64, 38.66], [-14.42, 12.42, 35.56], [4.3, 5.73, 31.23], [2.38, 5.14, 41.44], [0.93, 6.58, 38.66], [-2.02, 2.11, 35.48], [1.11, 6.53, 33.09], [-12.35, 12.66, 41.44], [1.8, 2.82, 38.66], [-11.64, 15.49, 35.1], [1.75, 2.85, 33.11]], "relaxed_positions_A": [[-6.79, 14.12, 6.56], [-10.11, 11.29, 8.12], [-6.88, 11.29, 8.15], [-8.14, 11.29, 8.13], [-8.97, 14.1, 9.81], [-11.84, 11.28, 11.37], [-10.4, 14.1, 13.0], [-7.16, 14.1, 13.0], [-8.43, 14.1, 13.0], [-8.96, 11.28, 14.63], [-6.64, 14.1, 16.26], [-10.4, 11.28, 17.89], [-7.16, 11.28, 17.89], [-8.43, 11.28, 17.89], [-8.96, 14.1, 19.51], [-11.84, 11.28, 21.14], [-10.4, 14.1, 22.77], [-7.16, 14.1, 22.77], [-8.43, 14.1, 22.77], [-8.94, 11.27, 24.3], [-6.55, 14.02, 25.93], [-10.7, 11.23, 27.49], [-7.44, 11.19, 27.47], [-8.71, 11.18, 27.42], [-8.57, 13.77, 29.15], [-1.59, 8.48, 6.56], [-4.91, 5.65, 8.12], [-1.68, 5.65, 8.15], [-2.94, 5.65, 8.13], [-3.77, 8.46, 9.81], [-6.64, 5.64, 11.37], [-5.2, 8.46, 13.0], [-1.96, 8.46, 13.0], [-3.23, 8.46, 13.0], [-3.76, 5.64, 14.63], [-1.44, 8.46, 16.26], [-5.2, 5.64, 17.89], [-1.96, 5.64, 17.89], [-3.23, 5.64, 17.89], [-3.76, 8.46, 19.51], [-6.64, 5.64, 21.14], [-5.2, 8.46, 22.77], [-1.96, 8.46, 22.77], [-3.23, 8.46, 22.77], [-3.81, 5.63, 24.32], [-1.56, 8.45, 25.96], [-5.43, 5.65, 27.48], [-2.18, 5.64, 27.52], [-3.44, 5.65, 27.48], [-3.89, 8.43, 29.1], [-6.79, 8.48, 6.56], [-4.91, 11.29, 8.12], [-6.88, 5.65, 8.15], [-2.94, 11.29, 8.13], [-8.97, 8.46, 9.81], [-6.64, 11.28, 11.37], [-10.4, 8.46, 13.0], [-7.16, 8.46, 13.0], [-8.43, 8.46, 13.0], [-3.76, 11.28, 14.63], [-6.64, 8.46, 16.26], [-5.2, 11.28, 17.89], [-7.16, 5.64, 17.89], [-3.23, 11.28, 17.89], [-8.96, 8.46, 19.51], [-6.64, 11.28, 21.14], [-10.4, 8.46, 22.77], [-7.16, 8.46, 22.77], [-8.43, 8.46, 22.77], [-3.78, 11.27, 24.35], [-6.67, 8.42, 25.92], [-5.47, 11.22, 27.52], [-7.42, 5.63, 27.52], [-3.48, 11.24, 27.53], [-8.9, 8.4, 29.09], [-11.99, 14.12, 6.56], [-15.31, 11.29, 8.12], [-12.07, 11.29, 8.15], [-13.34, 11.29, 8.13], [1.43, 2.82, 9.81], [3.76, 5.64, 11.37], [0.0, 2.82, 13.0], [-12.36, 14.1, 13.0], [1.96, 2.82, 13.0], [-14.16, 11.28, 14.63], [-11.84, 14.1, 16.26], [0.0, 0.0, 17.89], [-12.36, 11.28, 17.89], [-13.63, 11.28, 17.89], [1.44, 2.82, 19.51], [3.76, 5.64, 21.14], [0.0, 2.82, 22.77], [-12.36, 14.1, 22.77], [1.96, 2.82, 22.77], [-14.0, 11.31, 24.49], [-11.65, 14.21, 26.09], [4.96, 5.6, 28.35], [-12.65, 11.22, 27.72], [-13.89, 11.18, 27.97], [1.58, 2.88, 29.19], [-1.59, 2.84, 6.56], [0.29, 5.65, 8.12], [3.52, 5.65, 8.15], [2.26, 5.65, 8.13], [-3.77, 2.82, 9.81], [-1.44, 5.64, 11.37], [0.0, 8.46, 13.0], [-1.96, 2.82, 13.0], [-3.23, 2.82, 13.0], [1.44, 5.64, 14.63], [-1.44, 2.82, 16.26], [0.0, 5.64, 17.89], [3.23, 5.64, 17.89], [1.96, 5.64, 17.89], [-3.76, 2.82, 19.51], [-1.44, 5.64, 21.14], [0.0, 8.46, 22.77], [-1.96, 2.82, 22.77], [-3.23, 2.82, 22.77], [1.32, 5.63, 24.46], [-1.57, 2.77, 26.14], [-0.2, 5.69, 27.66], [2.97, 5.73, 28.26], [1.75, 5.75, 27.95], [1.07, 8.67, 29.22], [-11.58, 9.14, 41.58], [-13.03, 10.58, 38.79], [-11.09, 11.69, 35.65], [-13.03, 10.34, 32.88], [-8.98, 11.96, 41.58], [-10.43, 13.39, 38.79], [-8.41, 14.4, 35.75], [-10.3, 13.3, 32.86], [-8.11, 8.2, 41.58], [-9.57, 9.64, 38.79], [-7.51, 10.63, 35.76], [-9.49, 9.63, 33.03], [-2.05, 10.08, 41.58], [-3.5, 11.52, 38.79], [-6.61, 6.84, 35.82], [-3.32, 11.41, 32.98], [-5.51, 11.02, 41.58], [-6.97, 12.46, 38.79], [-10.11, 7.82, 35.75], [-6.87, 12.36, 32.99], [-4.65, 7.26, 41.58], [-6.1, 8.7, 38.79], [-4.01, 9.69, 35.76], [-5.99, 8.55, 33.07], [-3.78, 3.5, 41.58], [-5.23, 4.94, 38.79], [-3.08, 5.92, 35.74], [-5.08, 4.86, 33.03], [-1.18, 6.32, 41.58], [-2.63, 7.76, 38.79], [-0.47, 8.71, 35.74], [-2.44, 7.65, 33.05], [-0.31, 2.56, 41.58], [-1.77, 4.0, 38.79], [0.35, 4.87, 35.75], [-1.57, 3.63, 33.05], [-9.85, 15.71, 41.58], [4.3, 5.88, 38.79], [-14.51, 12.43, 35.52], [4.26, 5.7, 31.06], [2.28, 5.38, 41.58], [0.83, 6.82, 38.79], [-2.24, 2.18, 35.87], [1.07, 6.51, 33.05], [-12.45, 12.9, 41.58], [1.7, 3.06, 38.79], [-11.76, 15.57, 35.26], [1.84, 2.87, 33.13]], "largest_force_eV_per_A": 0.573}, "notes_on_the_results": {"warnings": ["The joined cell has rearranged, moving an atom of La in La by 1.9 Å, and another search could end elsewhere.", "Relaxation hadn't settled in the joined cell (0.57 eV/Å)."]}, "run_times": ["structure search with the learned potential PET-MAD and D3 (173 atoms): 240 s on 16 vCPUs (Intel Xeon).", "r²SCAN+rVV10 potentials and edges of a bulk crystal in our DFT code (5 atoms): 6 s on 16 vCPUs (AMD EPYC).", "HSE06 band edges of a bulk crystal in our DFT code (5 atoms): 8 s on 16 vCPUs (AMD EPYC).", "r²SCAN+rVV10 relaxation of a slab in our DFT code, 4 runs (48 to 173 atoms): 623 to 9,350 s each on 16 vCPUs (AMD EPYC, Intel Xeon).", "r²SCAN+rVV10 single point of a slab in our DFT code (173 atoms): 1,806 s on 60 vCPUs (Intel Xeon).", "r²SCAN+rVV10 relaxation of a slab in our DFT code (125 atoms): 173 s on 16 vCPUs (AMD EPYC).", "r²SCAN+rVV10 single point of a slab in our DFT code (125 atoms): 201 s on 16 vCPUs (Intel Xeon).", "r²SCAN+rVV10 single point of a slab in our DFT code (48 atoms): 197 s on 16 vCPUs (AMD EPYC)."]}